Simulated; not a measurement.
{"formula": "ScTaRh6", "space_group": "Fm-3m", "property": "Bader charges", "method": {"name": "r²SCAN, with Bader's analysis of the density", "program": "our DFT code", "known_error": "In our tests on over 100 crystals, our DFT code's and VASP's mean charges of an element differed by 0.01 e in the median, and by about 0.3 e at most, in perchlorates, where our DFT code's match a calculation with all the electrons."}, "notes": ["A Bader charge is not an oxidation state: in a salt it's usually smaller, and in an alloy it also counts how the atoms share the space.", "Our own script averages the atoms' charges, and gives any maximum of the density on a bond between two like atoms of a non-metal or metalloid to those atoms.", "Electrons between the atoms, as in an electride, count as an atom's unless the density has a maximum there.", "The values leave out spin–orbit coupling."], "values": {"mean_charges_e": {"Sc": 1.61, "Ta": 1.53, "Rh": -0.52}, "mean_basin_volumes_Å3": {"Sc": 9.1, "Ta": 12.4, "Rh": 15.8}}, "structure": {"cell": {"a": 7.753}, "sites": [["Sc", "4a", 0, 0, 0], ["Ta", "4b", 0.5, 0.5, 0.5], ["Rh", "24d", 0, 0.25, 0.25]], "relaxed_in": "r²SCAN", "starting_structure": "a guess, made by putting other elements into another crystal's structure, and relaxing or resizing it with learned potentials"}, "ground_state": {"method": "r²SCAN", "program": "our DFT code", "energy_above_hull_meV_per_atom": 0, "magnetic_order": "none"}, "run_times": {"this_property": ["Our DFT code, r²SCAN single point with Bader charges (8 atoms, 9×9×9 k-mesh): 15 s on 4 vCPUs (AMD EPYC)."]}}